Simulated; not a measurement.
{"property": "nucleation of a metal on a surface: a small cluster, flat against heaped", "metal": "Mg", "atoms": 5, "substrate": "Ru(0001), with a full layer of H in fcc hollows", "series": ["Mg clusters on Ru(0001), with a full layer of H in fcc hollows, by the number of atoms", "Clusters of 5 atoms on Ru(0001), with a full layer of H in fcc hollows, by the metal", "Clusters of 5 Mg atoms, by the substrate"], "slab": "The slab was cut from the bulk crystal, with 4 atomic layers. The lowest 2 are held at the bulk's places. Its cell has 80 atoms.", "method": "Plane-wave PAW DFT, with a dipole correction, a 3×3 k-mesh and 0.15 eV of Gaussian smearing, from which the energies are extrapolated to none. r²SCAN+rVV10 (cutoff 510 eV) chose the structures. RPBE (510 eV) and PBEsol (510 eV) relaxed those again wherever they give a value, with no wider search. All are on r²SCAN+rVV10's lattice. In the DFT code each final energy had a search for lower electronic states with collinear spins, which doesn't try every magnetic order. There is no spin–orbit, zero-point or thermal term, and no vibrations were calculated. The free atom is in each method's lowest state, which needn't be the real atom's.", "search": "The learned potentials PET-MAD-S v1.6.0 and PET-OMat-S v1.0.0 (with D3) and a third one relaxed 486 random, grown and altered starts, and any that split or came within 4.3 Å of its periodic image was dropped. r²SCAN+rVV10 at 450 eV on a 2×2 k-mesh shifted off Γ began to relax 18 of their low structures, and went on with 5, of which 4 had the full settings. A potential also chose some of the relaxations' steps, but every structure here ends on DFT's own forces (at most 0.06 eV/Å, or 0.08 in the other relaxed methods).", "definitions": "A cluster is heaped if an atom sits on top of others, or stands over 1.2 Å above one and clearly further from the slab, so an upright one counts. Any other is called flat, and can be tilted, puckered or even three-dimensional. Either may be a saddle. One under which a bond of the slab has parted counts apart, as reacted. Reactions, alloying and defects weren't searched for. But for their difference, the energies are of the lower of flat and heaped, and a positive binding is a gain.", "known_errors": "This method missed our own marks against measurements. In r²SCAN+rVV10, dimers' binding on metals had a median error of 47% (0.09 eV; always guessing the measured median gives 34%), too strong in 6 of 14, with the right sign in 10 of 11 changes over 0.1 eV. Lone atoms' binding, nearly all on metals, had a median error of 26% (0.53 eV; always guessing the measured median gives 15%), too strong in 21 of 26, with the right sign in 48 of 62 changes over 0.1 eV. Whether the flat cluster of six is the lower gave the observed wetting in 50 of 59 pairs, and wrongly said 'wets' in 9 and 'does not wet' in 0, while guessing that metals alone are wetted gets 50. No nitride, silica or passivated face was among these. A search of twice the effort from another seed, on 25 random pairs of this sort, ended over 0.1 eV lower for 8 of 129 structures and as much higher for 1 (by at most 1.2 eV, or 11% of that one's binding against free atoms). It found 6 forms that the first hadn't, and missed 3. With a denser mesh (and a metal one layer thicker) or a wider sheet, the binding per atom of 12 clusters of four against free atoms moved by at most 0.09 eV (2%). Heaped less flat moved by at most 0.11 eV (10% of its mean size), but for one case whose new search missed the lowest heap, by 2.0 eV.", "energies_eV": {"heaped less flat, for the whole cluster (positive if flat is lower)": {"r²SCAN+rVV10": 0.69, "RPBE": 0.38, "PBEsol": 0.72}, "binding per atom, against lone adatoms": {"r²SCAN+rVV10": 0.2, "RPBE": 0.25, "PBEsol": 0.19}, "binding of the last atom, against a lone adatom": {"r²SCAN+rVV10": 0.28, "RPBE": 0.36, "PBEsol": 0.27}, "energy per atom over the bulk metal": {"r²SCAN+rVV10": -0.01, "RPBE": 0.19, "PBEsol": -0.01}, "binding per atom, against free atoms": {"r²SCAN+rVV10": 1.83, "RPBE": 1.15, "PBEsol": 1.72}, "binding against two clusters, of 3 and 2 atoms": {"r²SCAN+rVV10": 0.09, "RPBE": 0.13, "PBEsol": 0.13}}, "agreement_on_the_sign": {"heaped less flat, for the whole cluster (positive if flat is lower)": "all 3 methods agree", "binding per atom, against lone adatoms": "all 3 methods agree"}, "structures_in_r²SCAN+rVV10": {"surface_cell_ang": [[10.79, 0.0], [-5.39, 9.34]], "flat": {"shape": "planar", "raised_atoms": 0, "distances_between_neighbours_ang": [2.95, 2.95, 2.98, 2.98, 3.0, 3.0, 3.04], "each_atom's_nearest_in_the_slab_ang": ["H 2.02, H 2.05, H 2.32, Ru 2.72, Ru 2.95, Ru 2.95", "H 2.10, H 2.23, H 2.23", "H 2.00, H 2.19, H 2.19", "H 2.02, H 2.05, H 2.32, Ru 2.72, Ru 2.95, Ru 2.95", "H 2.00, H 2.18, H 2.19"], "heights_over_the_clean_slab's_highest_atom_but_H_ang": [2.42, 2.53, 2.43, 2.42, 2.43], "largest_move_of_a_slab_atom_but_H_ang": 0.07, "bader_charge_e": 4.87, "atoms'_Hirshfeld_moments_muB": [0.0, 0.0, 0.0, 0.0, 0.0], "moment_of_the_cell_muB": 0.0, "work_function_eV": 3.64, "binding_within_the_cluster_lifted_off_and_frozen_eV": 1.29, "binding_of_that_frozen_cluster_to_the_slab_eV": 7.86, "distance_to_its_periodic_image_ang": 4.8, "atoms_from_its_middle_ang": ["Mg 0.60 3.09 -0.03", "Mg -0.90 0.52 0.09", "Mg 0.58 -2.09 -0.02", "Mg -2.38 -2.06 -0.03", "Mg 2.10 0.55 -0.02"], "nearest_slab_atoms_ang": ["H 3.33 1.24 -1.43", "H 0.59 -3.51 -1.43", "H 1.94 3.62 -1.44", "H -2.16 -3.49 -1.44", "H -3.56 -1.11 -1.41", "H -0.82 3.63 -1.41", "H -2.19 1.26 -1.39", "H 2.02 -1.16 -1.38", "H -0.79 -1.11 -1.43", "H 0.57 1.24 -1.43", "Ru 0.55 4.38 -2.43", "Ru -3.52 -2.67 -2.43", "Ru 3.29 -0.33 -2.41", "Ru 1.93 -2.68 -2.41", "Ru -0.79 -2.68 -2.43", "Ru 1.93 2.02 -2.43", "Ru -0.81 2.03 -2.38", "Ru -2.16 -0.31 -2.39", "Ru 0.56 -0.32 -2.41", "H 0.59 5.89 -1.36", "H 4.59 -1.08 -1.39", "H 3.23 -3.43 -1.39"]}, "heaped": {"shape": "three-dimensional", "raised_atoms": 1, "distances_between_neighbours_ang": [2.8, 2.81, 2.99, 3.0, 3.16, 3.16, 3.26, 3.28], "each_atom's_nearest_in_the_slab_ang": ["H 1.94, H 2.21, Ru 2.69", "H 2.06, H 2.16, H 2.17", "H 1.94, H 2.22, Ru 2.69", "H 3.32", "H 2.10, H 2.12, H 2.12"], "heights_over_the_clean_slab's_highest_atom_but_H_ang": [2.54, 2.44, 2.54, 4.3, 2.45], "largest_move_of_a_slab_atom_but_H_ang": 0.05, "atoms'_Hirshfeld_moments_muB": [0.0, 0.0, 0.0, 0.0, 0.0], "moment_of_the_cell_muB": 0.0, "work_function_eV": 3.47, "binding_within_the_cluster_lifted_off_and_frozen_eV": 1.58, "binding_of_that_frozen_cluster_to_the_slab_eV": 6.89, "distance_to_its_periodic_image_ang": 6.4, "atoms_from_its_middle_ang": ["Mg 2.18 -0.04 -0.31", "Mg 0.00 -2.32 -0.41", "Mg -2.19 -0.05 -0.31", "Mg 0.00 0.04 1.44", "Mg 0.00 2.38 -0.41"], "nearest_slab_atoms_ang": ["H 2.76 0.90 -1.91", "H -2.74 0.90 -1.91", "H 0.01 -3.84 -1.81", "H 0.01 0.80 -1.79", "H -1.35 3.22 -1.79", "H 1.37 3.22 -1.79", "H -1.41 -1.48 -1.82", "H 1.43 -1.48 -1.82", "Ru -2.72 -0.71 -2.86", "Ru 2.74 -0.71 -2.86", "H -4.00 -1.45 -1.79", "H 4.02 -1.45 -1.79", "Ru -1.34 1.64 -2.83", "Ru 1.36 1.65 -2.83", "Ru -1.36 -3.06 -2.84", "Ru 1.38 -3.06 -2.84", "Ru 0.01 3.99 -2.81", "Ru 0.01 -0.70 -2.82", "H -2.65 -3.81 -1.79", "H 2.67 -3.81 -1.79"]}}, "lone_adatom": {"binding_against_the_free_atom_eV": {"r²SCAN+rVV10": 1.63, "RPBE": 0.89, "PBEsol": 1.54}, "in_r²SCAN+rVV10": {"each_atom's_nearest_in_the_slab_ang": ["H 2.02, H 2.02, H 2.02, Ru 2.71, Ru 2.71, Ru 2.71"], "heights_over_the_clean_slab's_highest_atom_but_H_ang": [2.22], "largest_move_of_a_slab_atom_but_H_ang": 0.05, "bader_charge_e": 1.32, "atoms'_Hirshfeld_moments_muB": [-0.2], "moment_of_the_cell_muB": -0.2, "work_function_eV": 3.98}}, "free_atom's_unpaired_electrons": {"r²SCAN+rVV10": 0.0, "RPBE": 0.0, "PBEsol": 0.0}, "bulk_metal_cohesive_energy_eV": {"r²SCAN+rVV10": 1.82, "RPBE": 1.33, "PBEsol": 1.72}, "clean_slab_in_r²SCAN+rVV10": {"work_function_eV": 5.06}, "other_runs": "Those of the lone adatom, the clean slab and the other references are in this pair's record of two atoms, and each smaller cluster's in its own.", "run_times": ["relaxations with a learned potential, and not DFT, 5 runs (85 atoms): 1 to 15 s each on one shared H100.", "search for a cluster's structures on the learned potential PET-MAD-S v1.6.0 (85 atoms): 437 s on 8 vCPUs (AMD EPYC).", "search for a cluster's structures on the learned potential PET-OMat-S v1.0.0 (85 atoms): 262 s on 8 vCPUs (AMD EPYC).", "r²SCAN+rVV10 points of a first look at a cluster, in the DFT code, 9 runs (85 atoms): 10 to 18 s each on one H100.", "r²SCAN+rVV10 points of a first look at a cluster (first steps chosen on PET-OMat-S v1.0.0, corrected to them), in the DFT code, 6 runs (85 atoms): 16 to 23 s each on one H100.", "r²SCAN+rVV10 points of a first look at a cluster (first steps chosen on PET-MAD-S v1.6.0, corrected to them), in the DFT code, 3 runs (85 atoms): 18 to 25 s each on one H100.", "r²SCAN+rVV10 points that relax a cluster, with the search for lower states (first steps chosen on PET-MAD-S v1.6.0, corrected to them), in the DFT code (85 atoms): 53 s on one H100.", "r²SCAN+rVV10 points that relax a cluster, with the search for lower states, in the DFT code, 2 runs (85 atoms): 61 to 135 s each on one H100.", "r²SCAN+rVV10 points that relax a cluster, with the search for lower states (first steps chosen on PET-OMat-S v1.0.0, corrected to them), in the DFT code (85 atoms): 46 s on one H100.", "RPBE points that relax a cluster, with the search for lower states, in the DFT code (85 atoms): 28 s on one H100.", "PBEsol points that relax a cluster, with the search for lower states, in the DFT code (85 atoms): 23 s on one H100.", "r²SCAN+rVV10 single points of a cluster lifted off its slab, with the search for lower states, in the DFT code, 2 runs (5 atoms): 12 to 19 s each on one H100.", "RPBE points that relax a cluster, with the search for lower states (first steps chosen on PET-OMat-S v1.0.0, corrected to them), in the DFT code (85 atoms): 30 s on one H100.", "PBEsol points that relax a cluster, with the search for lower states (first steps chosen on PET-OMat-S v1.0.0, corrected to them), in the DFT code (85 atoms): 29 s on one H100."]}